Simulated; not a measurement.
{"material": "amorphous Al₃₆Si₃₆Ta₂₈ oxide", "family": "silicate, aluminate and oxynitride glasses", "design": {"Al": 36, "Mg": 0, "Sr": 0, "La": 0, "Y": 0, "Sc": 0, "Ta": 28, "Ti": 0, "nitrogen": 0}, "nominal_atomic_percent": {"Al": 12.16, "Si": 12.16, "Ta": 9.46, "O": 66.22}, "method": "One small cell of this glass, which a learned potential quenched from the melt. r²SCAN in the DFT code relaxed the atoms without spin, in a cell whose volume the potential had set, and HSE06 was run on the result. A gap lies between a cell's highest filled and lowest empty levels at Γ, so tail and defect states count. The formation energy is from the elements' crystals and O₂ and N₂ molecules, with no correction. The quench is many orders of magnitude faster than any real melt's, and the glass has no hydrogen or pores, so a deposited film may be denser or lighter. This composition may crystallise or unmix when it is really melted.", "check_against_measurements": "None of these values has been checked against measurements.", "atoms_in_the_cell": {"Al": 10, "O": 55, "Si": 10, "Ta": 8}, "shows_crystalline_order": false, "formation_energy_ev_per_atom": -2.979, "r2scan_gap_ev": 4.187, "hse06_gap_ev": 5.399, "relaxation": {"converged": true, "steps": 6, "energy_change_ev": -0.194, "largest_force_left_ev_per_angstrom": 0.056}, "structure_from_the_learned_potential": {"cubic_cell_side_angstrom": 10.683, "positions_angstrom": {"Al": [[1.408, 0.062, 4.451], [9.141, 10.442, 4.735], [8.176, 4.774, 5.713], [0.867, 9.477, 0.489], [9.622, 4.848, 2.727], [7.033, 0.059, 8.484], [1.983, 5.795, 1.78], [10.237, 2.758, 4.783], [4.443, 4.567, 9.364], [1.951, 2.307, 9.306]], "O": [[4.96, 5.656, 4.153], [2.127, 2.363, 0.383], [9.422, 2.411, 6.401], [10.65, 6.809, 5.05], [5.285, 7.869, 5.641], [9.259, 9.091, 3.649], [9.118, 4.151, 4.327], [3.614, 3.484, 4.825], [4.227, 6.302, 9.614], [7.002, 3.621, 6.235], [10.574, 5.165, 9.298], [5.718, 4.058, 10.492], [6.902, 1.775, 8.064], [2.561, 4.037, 9.148], [8.839, 0.265, 8.449], [2.526, 5.841, 4.994], [10.538, 9.68, 9.801], [5.184, 10.303, 4.788], [8.876, 6.59, 2.745], [0.264, 2.203, 8.832], [9.455, 5.249, 6.953], [6.867, 6.112, 1.119], [3.92, 9.628, 7.07], [0.394, 8.203, 1.552], [3.193, 7.091, 1.864], [0.472, 5.804, 2.64], [0.701, 0.29, 1.465], [6.187, 10.407, 2.141], [0.114, 3.017, 2.857], [10.541, 0.93, 4.509], [5.187, 8.619, 0.514], [1.244, 9.081, 4.073], [7.656, 0.523, 4.287], [2.477, 1.17, 3.418], [6.744, 10.387, 10.143], [7.735, 8.549, 1.187], [0.83, 3.767, 5.542], [8.709, 4.206, 1.352], [1.31, 9.717, 7.464], [2.788, 1.083, 8.406], [6.491, 9.74, 7.18], [1.652, 5.999, 7.728], [8.056, 5.903, 9.29], [7.287, 6.192, 5.354], [2.509, 0.599, 5.779], [4.996, 1.788, 6.391], [9.471, 9.777, 6.307], [9.808, 7.537, 8.174], [8.424, 3.354, 9.443], [2.439, 8.991, 10.487], [5.025, 3.851, 7.941], [6.464, 7.618, 3.295], [2.921, 4.552, 2.618], [1.86, 6.01, 10.671], [5.355, 1.709, 3.508]], "Si": [[3.533, 4.939, 4.07], [6.235, 0.309, 3.624], [1.508, 5.338, 9.232], [6.506, 9.541, 0.79], [2.663, 10.606, 7.32], [5.282, 9.365, 6.209], [5.996, 2.846, 7.186], [9.419, 5.969, 8.435], [6.01, 6.805, 4.636], [7.506, 7.216, 2.111]], "Ta": [[1.362, 1.904, 1.992], [4.013, 1.7, 4.818], [0.948, 5.55, 5.978], [7.489, 4.655, 10.677], [10.192, 9.38, 7.996], [9.189, 2.161, 8.213], [10.596, 7.866, 3.334], [3.656, 7.63, 0.168]]}}, "structure_relaxed_by_dft": {"cubic_cell_side_angstrom": 10.683, "positions_angstrom": {"Al": [[1.402, 0.05, 4.511], [9.145, 10.427, 4.719], [8.172, 4.797, 5.725], [0.824, 9.399, 0.497], [9.597, 4.867, 2.718], [7.021, 0.067, 8.483], [1.951, 5.859, 1.776], [10.213, 2.778, 4.755], [4.484, 4.579, 9.388], [1.926, 2.298, 9.332]], "O": [[5.007, 5.64, 4.137], [2.012, 2.312, 0.426], [9.41, 2.401, 6.384], [10.674, 6.798, 5.095], [5.283, 7.869, 5.63], [9.247, 9.084, 3.608], [9.097, 4.165, 4.318], [3.618, 3.477, 4.732], [4.224, 6.292, 9.628], [6.993, 3.657, 6.264], [10.606, 5.184, 9.318], [5.778, 4.052, 10.483], [6.903, 1.777, 8.057], [2.562, 4.018, 9.228], [8.837, 0.23, 8.423], [2.569, 5.84, 4.955], [10.493, 9.638, 9.823], [5.154, 10.32, 4.788], [8.872, 6.615, 2.738], [0.263, 2.175, 8.788], [9.461, 5.218, 6.969], [6.897, 6.134, 1.079], [3.914, 9.628, 7.092], [0.446, 8.134, 1.61], [3.179, 7.143, 1.888], [0.471, 5.774, 2.684], [0.613, 0.201, 1.514], [6.179, 10.426, 2.14], [0.089, 2.979, 2.837], [10.541, 0.932, 4.478], [5.165, 8.646, 0.511], [1.213, 9.08, 4.118], [7.642, 0.5, 4.318], [2.469, 1.125, 3.426], [6.722, 10.415, 10.145], [7.721, 8.576, 1.176], [0.828, 3.774, 5.518], [8.721, 4.207, 1.329], [1.31, 9.723, 7.503], [2.802, 1.064, 8.467], [6.479, 9.76, 7.167], [1.694, 5.969, 7.734], [8.096, 5.962, 9.29], [7.317, 6.229, 5.332], [2.498, 0.626, 5.825], [4.99, 1.824, 6.37], [9.526, 9.763, 6.275], [9.869, 7.525, 8.13], [8.434, 3.396, 9.358], [2.401, 8.962, 10.473], [4.991, 3.822, 7.951], [6.454, 7.621, 3.269], [2.943, 4.617, 2.559], [1.885, 6.071, 10.667], [5.379, 1.724, 3.532]], "Si": [[3.568, 4.957, 4.002], [6.229, 0.31, 3.634], [1.538, 5.348, 9.251], [6.488, 9.561, 0.786], [2.661, 10.61, 7.354], [5.265, 9.369, 6.207], [6.003, 2.855, 7.199], [9.456, 5.962, 8.425], [6.03, 6.819, 4.625], [7.507, 7.239, 2.087]], "Ta": [[1.292, 1.802, 2.028], [4.018, 1.705, 4.811], [1.019, 5.545, 5.964], [7.533, 4.687, 10.65], [10.195, 9.374, 7.998], [9.178, 2.149, 8.192], [10.594, 7.857, 3.376], [3.643, 7.634, 0.181]]}}, "run_times": ["a learned potential's quench at 7 K/ps in LAMMPS, 4 melts to a run, 4 runs (397 to 400 atoms): 4,213 to 4,289 s each on 4 vCPUs (AMD EPYC).", "a learned potential's quench of 6 small cells in LAMMPS (83 atoms): 212 s on 4 vCPUs (AMD EPYC).", "r²SCAN relaxation, 6 runs (83 atoms): 46 to 115 s each on 16 vCPUs (AMD EPYC, Intel Xeon).", "r²SCAN single point, 6 runs (83 atoms): 7 to 28 s each on 16 vCPUs (AMD EPYC, Intel Xeon).", "HSE06 single point, 6 runs (83 atoms): 36 to 131 s each on 16 vCPUs (AMD EPYC, Intel Xeon)."]}